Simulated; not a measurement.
{"property": "energy of slip along a plane", "host": "BAs", "host_structure": "zinc-blende", "slip": "slip by 1/6[1 1 -2] on (1 1 1), in the glide set", "condition": "−2% of biaxial strain", "series": ["The slip by 1/6[1 1 -2] on (1 1 1), in the glide set in zinc-blende BAs, by biaxial strain"], "definition": "It's the generalised stacking-fault energy: the excess over the perfect crystal, for each unit of area, as the crystal above a plane slips on that below. Its highest value is the unstable fault energy, and isn't a dislocation's Peierls barrier. On the straight path the atoms and the cell relax only along the normal. No atom relaxes along the vector, and the plane keeps its smallest cell, so a lower route may exist. The strain lies in the fault's plane, and the crystal is free along the normal.", "method": "r²SCAN, with plane waves and PAW, in a leaning periodic cell of 16 atoms with no vacuum, and one slip plane in its 22 Å. The learned potential PET-MAD mapped 77 shifts, up to 0.7 Å to either side of the straight path, in the unstrained neutral crystal. It found no route over 4% lower, and r²SCAN's top fell by under 2% when it was shaken and freed sideways. The plane waves faded out smoothly about a cutoff of 390 eV, with Gaussian smearing of 0.05 eV, and energies are taken to zero width. It was relaxed on 8×8×1 k-points, and its energy is on 14×14×1. The DFT code's search for lower electronic states ran on each final structure, and included magnetic ones. HSE06, PBEsol and LDA repeated the highest points and the end as single points on r²SCAN's structures, at 300, 300 and 300 eV. The structures were scaled by 0.997 for PBEsol and 0.989 for LDA, which brings the pure host to that functional's own volume. HSE06 took the coarser mesh, and its energies add r²SCAN's change from that to the finer one. There is no spin–orbit coupling, and no vibration or temperature. Neighbours are listed out to 2.53 Å, or to 1.22 times the nearest one's distance if that is more.", "known_errors": "The energy of slip hasn't been checked against measurements. Cells half as long again moved six curves' tops by 0.3% on average. A search on a wider grid, with about four times the points, found no lower unbroken path for any of 20 curves drawn at random. The effect of strain or of carriers hasn't been checked against measurements.", "geometry_r2SCAN": {"vector_in_the_printed_cells_ang": [1.658, 0.957, 0.0], "its_length_ang": 1.914, "gap_between_the_atomic_planes_ang": 0.706}, "straight_path": {"highest_energy_mJ_per_m2": {"r2SCAN": 2685, "HSE06": 2826, "PBEsol": 2545, "LDA": 2623}, "its_share_of_the_vector": 0.5, "steepest_slope_r2SCAN_GPa": 47.76, "curve_r2SCAN": {"share_of_the_vector": [0.1, 0.2, 0.3, 0.4, 0.5, 0.6, 0.7, 0.8, 0.9, 1.0], "energy_mJ_per_m2": [416, 1288, 2050, 2528, 2685, 2514, 2047, 1296, 428], "restoring_stress_GPa": [39.06, 46.26, 34.42, 16.04, -0.55, -16.59, -33.19, -46.28, -38.74, 0.0], "expansion_along_the_normal_ang": [0.02, 0.08, 0.13, 0.18, 0.19, 0.18, 0.15, 0.1, 0.06, 0.04], "gap_on_the_mesh_eV": [0.66, 0.0, 0.0, 0.0, 0.0, 0.0, 0.0, 0.0, 0.72, 1.48], "shortest_distance_across_the_plane_ang": ["As–B 1.97", "As–B 1.94", "As–B 1.92", "As–B 1.92", "As–B 1.92", "As–B 1.92", "As–B 1.92", "As–B 1.94", "As–B 1.97", "As–B 2.04"]}, "at_the_highest_point_r2SCAN": {"on_the_coarser_mesh_mJ_per_m2": 2688, "nearest_inequivalent_atoms": [{"element": "As", "height_ang": -3.23, "neighbours_ang": "3 B at 2.041, 1 B at 2.069", "bader_charge_e": -0.2}, {"element": "B", "height_ang": -2.53, "neighbours_ang": "4 As at 2.042", "bader_charge_e": 0.26}, {"element": "As", "height_ang": -0.48, "neighbours_ang": "2 B at 1.917, 1 B at 2.044", "bader_charge_e": -0.42}, {"element": "B", "height_ang": 0.48, "neighbours_ang": "2 As at 1.917, 1 As at 2.018", "bader_charge_e": 0.34}, {"element": "As", "height_ang": 2.5, "neighbours_ang": "1 B at 2.018, 3 B at 2.041", "bader_charge_e": -0.21}, {"element": "B", "height_ang": 3.21, "neighbours_ang": "3 As at 2.041, 1 As at 2.068", "bader_charge_e": 0.23}], "cell_ang": [[3.316, 0.0, 0.0], [1.658, 2.871, 0.0], [-0.829, -0.479, 22.382]], "atoms_ang": ["B 1.658 0.957 0.334", "As 1.658 0.957 2.403", "B 3.316 1.914 3.108", "As 3.316 1.914 5.177", "B 0.000 0.000 5.883", "As 0.000 0.000 7.953", "B 1.658 0.957 8.660", "As 1.658 0.957 10.704", "B 4.144 2.393 11.666", "As 4.144 2.393 13.685", "B 0.829 0.479 14.394", "As 0.829 0.479 16.462", "B 2.487 1.436 17.167", "As 2.487 1.436 19.236", "B 4.144 2.393 19.941", "As 4.144 2.393 22.010"]}}, "perfect_crystal_r2SCAN": {"space_group": "F-43m (216)", "unstrained_cell_to_which_the_indices_refer": {"a_ang": 4.785, "b_ang": 4.785, "c_ang": 4.785, "alpha": 90.0, "beta": 90.0, "gamma": 90.0}, "bulk_modulus_at_fixed_shape_and_sites_GPa": 141, "unstrained_gap_eV": 1.38, "stress_xx_yy_zz_GPa_tension_positive": [-8.3, -8.3, 0.0], "atoms": [{"element": "B", "neighbours_ang": "3 As at 2.040, 1 As at 2.069", "bader_charge_e": 0.22}, {"element": "As", "neighbours_ang": "3 B at 2.040, 1 B at 2.069", "bader_charge_e": -0.22}]}, "run_times": ["r²SCAN relaxation of the perfect crystal, in the DFT code (2 atoms): 7 s on 8 vCPUs (AMD EPYC).", "a search of paths of slip on the learned potential PET-MAD (10 atoms): 24 s on 16 vCPUs (AMD EPYC).", "r²SCAN single points of the perfect crystal, in the DFT code (16 atoms): 72 s on 8 vCPUs (Intel Xeon).", "r²SCAN relaxations and single points along a slip, in the DFT code, 2 runs (16 atoms): 191 to 607 s each on 16 vCPUs (Intel Xeon).", "HSE06 single points on r²SCAN's structures, in the DFT code (16 atoms): 132 s on 16 vCPUs (AMD EPYC).", "PBEsol search for the perfect crystal's volume, in the DFT code (2 atoms): 7 s on 8 vCPUs (AMD EPYC).", "PBEsol single points on r²SCAN's structures, in the DFT code (16 atoms): 22 s on 16 vCPUs (AMD EPYC).", "LDA search for the perfect crystal's volume, in the DFT code (2 atoms): 5 s on 8 vCPUs (Intel Xeon).", "LDA single points on r²SCAN's structures, in the DFT code (16 atoms): 33 s on 16 vCPUs (AMD EPYC 9755)."]}